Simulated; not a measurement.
{"formula": "EuAt2·2H2O", "space_group": "C2/c", "property": "effective masses", "method": {"name": "r²SCAN without spin–orbit coupling or phonons, as the bare bands' conductivity masses, averaged over each edge's carriers at 300 K", "program": "The DFT code and BoltzTraP2 26.3.1"}, "notes": ["A carrier's mass is the harmonic mean over directions.", "The distance to the next band is the least at one k-point, among the states within 0.1 eV of the edge.", "A density-of-states mass is that of one band with both spins which would hold as many carriers.", "Spin–orbit coupling on its heavy atoms can change the masses markedly.", "The moments are held in their order, which a real crystal may have lost at 300 K. Another order, even of nearly the same energy, can halve or double a heavy mass.", "Values are capped at 50 mₑ. A heavier mass is only rough, and the interpolation's noise can make it far too light.", "r²SCAN puts europium's filled 4f states too high, so the holes here may be theirs where a real crystal's aren't.", "Coordinates of k are in the reciprocal axes of the conventional cell.", "The remaining notes are on the crystal's structure and ground state.", "Nearly all the compounds of At from which the hull is built are copies of like elements' compounds, so a missing competing phase is likelier than usual.", "r²SCAN can make the volume of a compound of divalent Eu 5% too small. Spin–orbit coupling, left out unless a result names it, is strong in At. In our r²SCAN tests it raised four astatides' formation energies by 0.2 eV per At atom, lowered KAtF₄'s by as much, and narrowed the astatides' gaps by up to 0.9 eV.", "r²SCAN puts europium's filled 4f states too high, so the real gap may be much wider than r²SCAN's.", "The ground state's two gaps alone don't show whether spin–orbit coupling has inverted the bands.", "With spin–orbit coupling a gap in r²SCAN is usually too narrow, unless the bands are inverted, so it needn't be nearer the real one than the gap without.", "r²SCAN can choose the wrong magnetic order, or give one to a crystal that really has none."], "caution": "Some of these results are doubtful; see the notes after them.", "structure": {"cell": {"a": 10.907, "b": 7.573, "c": 8.397, "beta": 108.57}, "sites": [["Eu", "4e", 0, 0.0919, 0.25], ["O", "8f", 0.0112, 0.1964, 0.9468], ["H", "8f", 0.0622, 0.273, 0.6091], ["H", "8f", 0.0865, 0.2713, 0.957], ["At", "8f", 0.2039, 0.4709, 0.3336]], "relaxed_in": "r²SCAN", "starting_structure": "a guess, made by putting other elements into another crystal's structure, with its cell estimated from like compounds, by learned potentials and a fit to DFT's volumes"}, "values": {"electron_mass_mₑ": 0.22, "electron_masses_by_direction_mₑ": {"at 3° from c": 0.21, "along b": 0.22, "at 3° from the normal to the bc plane": 0.23}, "electron_density_of_states_mass_mₑ": 0.14, "effective_density_of_conduction_states_at_300_K_per_cm3": 1.3e+18, "conduction_bottom_at": "Γ", "distance_to_the_next_conduction_band_of_its_spin_eV": 1.23, "distance_to_the_conduction_bottom_of_the_other_spin_eV": 0.26, "hole_mass_mₑ": "over 50", "hole_masses_by_direction_mₑ": {"at 2° from c": "over 50", "at 2° from the normal to the bc plane": "over 50", "along b": "over 50"}, "hole_density_of_states_mass_mₑ": 41, "effective_density_of_valence_states_at_300_K_per_cm3": 6.6e+21, "valence_top_at": "Γ", "distance_to_the_next_valence_band_of_its_spin_eV": 0.0, "distance_to_the_valence_top_of_the_other_spin_eV": 1.59}, "ground_state": {"method": "r²SCAN", "program": "dft", "energy_above_hull_meV_per_atom": 3, "magnetic_order": "ferromagnetic", "kind_of_order_is_decided_in_this_method": false}, "notes_on_the_results": {"notes": ["Holes, whose edge lies at Γ: 250 mₑ at 2° from c, 490 at 2° from the normal to the bc plane and 900 along b, with a harmonic mean of 420. Their density-of-states mass, that of one band with both spins which would hold as many carriers as all their valleys do, is 41.0 mₑ. At the edge's own wavevector, the next band of its spin lies 0.01 eV lower. Among the states within 0.1 eV of the edge, that vertical distance falls to zero. The other spin's edge lies about 1.59 eV lower.", "HSE06 puts the valence top at zone-boundary point k = (1, 0, 0), so the holes' masses may differ from these.", "The gap of these bands, 1.05 eV, is well under HSE06's, 2.84, so a light band's mass is probably too light.", "The interpolation failed our checks on a uniform k-mesh of 192 points, so these masses are from one of 486, with any finer points near the band edges.", "The remaining notes are on the crystal's structure and ground state.", "The magnetic order is undecided, since the lowest states are too close to rank with confidence.", "The gap depends on the order: in r²SCAN and on the same k-points, another state, with opposed spins and no net moment, has a gap that is 0.14 eV wider."], "on_the_method": {"known_error": "We have no test on magnets or on bands as narrow as its holes', whose masses depend strongly on the functional, and whose real carriers often hop as small polarons."}}, "run_times": {"this_property": ["r²SCAN single point with band energies, 14 runs (18 atoms, 144 k-points, spin-polarised): from 41 s (bands at 1 k-point) to 3.8 min (bands at 332 k-points) on 16 vCPUs, summing to 25 min.", "BoltzTraP2, band interpolation and Boltzmann transport (18 atoms, 16 bands, 332 irreducible k-points): 25 s on 4 vCPUs (AMD EPYC).", "BoltzTraP2, band interpolation and Boltzmann transport (18 atoms, 16 bands, 775 irreducible k-points): 73 s on 32 vCPUs (Intel Xeon).", "Together these used 7.5 vCPU-hours."]}}